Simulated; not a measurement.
{"property": "wetting of a surface by a metal: the energies of its first pseudomorphic layers", "metal": "Pt", "substrate": "Ti(0001)", "series": ["Whole layers on Ti(0001), by the metal", "Whole layers of Pt, by the substrate"], "slab": "The slab was cut from the bulk crystal, and its lowest 2 atoms are held. Its cell has 8 atoms.", "method": "Plane-wave PAW DFT, with a dipole correction, a 16×16 k-mesh and 0.15 eV of Gaussian smearing, from which the energies are extrapolated to none. r²SCAN+rVV10 (cutoff 570 eV) chose the structures. PBEsol (420 eV), rev-vdW-DF2 (420 eV) and RPBE (420 eV) relaxed those again wherever they give a value, with no wider search. Each of these has its own lattice constant, with r²SCAN+rVV10's c/a. In the DFT code each final energy had a search for lower electronic states with collinear spins, which doesn't try every magnetic order. There is no spin–orbit, zero-point or thermal term, and no vibrations were calculated. The free atom is in each method's lowest state, which needn't be the real atom's.", "search": "Each layer has one atom in the face's smallest cell. It was relaxed from each deep hollow of the best stack so far. Each method then relaxed the best again from a shifted start with no symmetry, while the other places may be saddles. The buried layer began as the first, with its atom and the substrate's top one swapped. The face's smallest cell allows nothing with a longer period, such as a slightly denser or looser layer, a dislocation, a ripple, or an alloy or antiferromagnetic order within a layer, any of which could lie lower. The clean face is unreconstructed too, which favours wetting where the real one reconstructs.", "definitions": "A layer's energy is the best stack's with it less the best without it, for each atom, over the unstrained bulk metal. If the first is negative, a whole layer is lower than large islands on this bare surface, so the metal wets it in equilibrium. If it's positive, this pseudomorphic layer alone doesn't wet.", "known_errors": "This method missed our own mark against measurements. In r²SCAN+rVV10 the first layer's sign gave the observed growth in 29 of 35 pairs, and wrongly said 'wets' in 1 and 'does not wet' in 5, while guessing that metals alone are wetted gets 29. Most of the latter misses are cobalt's. Real growth needn't be in equilibrium, and no nitride or carbide was among those pairs. On twelve of their own faces, metals' layers, which should be zero, were within 0.04 eV of it (about 1% of their cohesive energies). The smallest cell can hold a layer that isn't stable. Growing a stack layer by layer can miss a lower one. ", "doubts": ["Some of these results are doubtful; see the notes after them."], "layers'_energies_over_the_bulk_metal_eV": {"layer 1": {"r²SCAN+rVV10": -1.42, "PBEsol": -1.42, "rev-vdW-DF2": -1.45, "RPBE": -1.5}, "layer 2": {"r²SCAN+rVV10": 0.46, "PBEsol": 0.41, "rev-vdW-DF2": 0.36, "RPBE": 0.39}, "layer 3": {"r²SCAN+rVV10": 0.3, "PBEsol": 0.27, "rev-vdW-DF2": 0.26, "RPBE": 0.26}}, "agreement_on_the_sign": {"layer 1": "all 4 methods agree", "layer 2": "all 4 methods agree", "layer 3": "all 4 methods agree"}, "first_layer's_change_of_the_surface_energy_J_per_m2": {"r²SCAN+rVV10": -3.07, "PBEsol": -3.12, "rev-vdW-DF2": -3.16, "RPBE": -3.15}, "first_layer's_binding_against_free_atoms_eV": {"r²SCAN+rVV10": 7.53, "PBEsol": 7.83, "rev-vdW-DF2": 7.36, "RPBE": 6.33}, "first_layer_buried_under_the_substrate's_top_layer_over_lying_on_it_eV": {"r²SCAN+rVV10": 0.28, "PBEsol": 0.34, "rev-vdW-DF2": 0.36, "RPBE": 0.42}, "free_atom's_unpaired_electrons": {"r²SCAN+rVV10": 2.0, "PBEsol": 2.0, "rev-vdW-DF2": 2.0, "RPBE": 2.0}, "bulk_metal_cohesive_energy_eV": {"r²SCAN+rVV10": 6.11, "PBEsol": 6.41, "rev-vdW-DF2": 5.9, "RPBE": 4.83}, "in_r²SCAN+rVV10": {"surface_cell_ang": [[2.928, 0.0], [1.464, 2.536]], "bulk_metal": "fcc, with a = 3.926 Å", "principal_strains_of_the_layers_percent": {"against its own fcc (111)": [5.5, 5.5]}, "clean_slab": {"work_function_eV": 4.09}, "with 1 layer": {"neighbours_beneath_from_the_first_layer_up": ["3 Ti at 2.61 Å"], "top_layer's_other_places_over_this_one_eV": {"3 Ti at 2.63 Å, and straight above Ti at a depth of 4.25 Å": 0.09}, "Hirshfeld_moments_from_the_first_layer_up_muB": [0.0], "top_layer's_d_band_centre_within_-10_to_8_eV_of_the_Fermi_level_eV": -2.89, "work_function_eV": 4.31, "atoms_ang": ["Ti 0.000 0.000 2.000", "Ti 2.928 1.690 4.313", "Ti 0.000 -0.005 6.678", "Ti 2.928 1.682 8.986", "Ti 0.000 -0.010 11.299", "Ti 2.928 1.679 13.602", "Ti 0.000 -0.013 15.967", "Ti 2.928 1.678 18.197", "Pt 5.856 3.370 20.180"]}, "with 2 layers": {"neighbours_beneath_from_the_first_layer_up": ["3 Ti at 2.61 Å", "3 Pt at 2.84 Å, and straight above Ti at a depth of 4.26 Å"], "top_layer's_other_places_over_this_one_eV": {"3 Pt at 2.87 Å, and straight above Ti at a depth of 6.57 Å": 0.05}, "Hirshfeld_moments_from_the_first_layer_up_muB": [0.0, 0.0], "top_layer's_d_band_centre_within_-10_to_8_eV_of_the_Fermi_level_eV": -1.8, "work_function_eV": 5.97, "atoms_ang": ["Ti 0.000 0.000 2.000", "Ti 2.928 1.690 4.313", "Ti 0.000 0.001 6.680", "Ti 2.928 1.693 8.984", "Ti 0.000 0.004 11.308", "Ti 2.928 1.696 13.597", "Ti 0.000 0.008 15.973", "Ti 2.928 1.700 18.244", "Pt 5.856 3.391 20.228", "Pt 7.320 4.237 22.507"]}, "with 3 layers": {"neighbours_beneath_from_the_first_layer_up": ["3 Ti at 2.65 Å", "3 Pt at 2.81 Å, and straight above Ti at a depth of 4.28 Å", "3 Pt at 2.74 Å, and straight above Ti at a depth of 8.68 Å"], "top_layer's_other_places_over_this_one_eV": {"3 Pt at 2.74 Å, and straight above Pt at a depth of 4.41 Å": 0.06}, "Hirshfeld_moments_from_the_first_layer_up_muB": [0.06, 0.4, 0.47], "top_layer's_d_band_centre_within_-10_to_8_eV_of_the_Fermi_level_eV": -2.1, "work_function_eV": 5.76, "atoms_ang": ["Ti 0.000 0.000 2.000", "Ti 2.928 1.690 4.313", "Ti 0.000 -0.003 6.681", "Ti 2.928 1.685 8.986", "Ti 0.000 -0.008 11.306", "Ti 2.928 1.680 13.598", "Ti 0.000 -0.014 15.965", "Ti 2.928 1.675 18.207", "Pt 5.856 3.364 20.250", "Pt 7.320 4.208 22.490", "Pt 8.784 5.052 24.649"]}, "with the buried layer": {"top_atoms_ang": ["Ti 2.928 1.681 13.658", "Ti 0.000 -0.010 15.888", "Pt 2.928 1.680 18.072", "Ti 4.392 2.524 20.153"]}}, "notes_on_the_results": {"doubts": ["The program questioned the state or energy of the free atom in PBEsol (fractionally_occupied_shell) and the free atom in rev-vdW-DF2 (fractionally_occupied_shell).", "The clean slab is magnetic in r²SCAN+rVV10, PBEsol, rev-vdW-DF2 and RPBE, which may be an artefact, and the energies there include whatever of that magnetism the metal quenches."]}, "run_times": ["r²SCAN+rVV10 relaxation of a bulk metal in the DFT code, 2 runs (1 to 2 atoms): 10 to 12 s each on 8 vCPUs (AMD EPYC).", "r²SCAN+rVV10 relaxation of a clean slab (8 atoms): 199 s on 16 vCPUs (AMD EPYC).", "r²SCAN+rVV10 relaxation of whole layers, with the search for lower states, in the DFT code, 8 runs (9 to 11 atoms): 300 to 503 s each on 8 vCPUs (AMD EPYC).", "r²SCAN+rVV10 relaxation of whole layers from a shifted start, with no symmetry, in the DFT code, 4 runs (9 to 11 atoms): 154 to 356 s each on 8 vCPUs (AMD EPYC).", "PBEsol relaxation of a bulk metal in the DFT code, 2 runs (1 to 2 atoms): 7 to 9 s each on 8 vCPUs (AMD EPYC).", "PBEsol relaxation of a clean slab (8 atoms): 15 s on 16 vCPUs (AMD EPYC).", "PBEsol relaxation of whole layers, with the search for lower states, in the DFT code, 4 runs (9 to 11 atoms): 92 to 298 s each on 8 vCPUs (AMD EPYC).", "PBEsol relaxation of whole layers from a shifted start, with no symmetry, in the DFT code, 4 runs (9 to 11 atoms): 93 to 206 s each on 8 vCPUs (AMD EPYC).", "rev-vdW-DF2 relaxation of a bulk metal in the DFT code, 2 runs (1 to 2 atoms): 9 s each on 8 vCPUs (AMD EPYC).", "rev-vdW-DF2 relaxation of a clean slab (8 atoms): 16 s on 16 vCPUs (AMD EPYC).", "rev-vdW-DF2 relaxation of whole layers, with the search for lower states, in the DFT code, 4 runs (9 to 11 atoms): 83 to 317 s each on 8 vCPUs (AMD EPYC).", "rev-vdW-DF2 relaxation of whole layers from a shifted start, with no symmetry, in the DFT code, 4 runs (9 to 11 atoms): 107 to 185 s each on 8 vCPUs (AMD EPYC).", "RPBE relaxation of a bulk metal in the DFT code, 2 runs (1 to 2 atoms): 8 to 9 s each on 8 vCPUs (AMD EPYC).", "RPBE relaxation of a clean slab (8 atoms): 10 s on 16 vCPUs (AMD EPYC).", "RPBE relaxation of whole layers, with the search for lower states, in the DFT code, 4 runs (9 to 11 atoms): 153 to 355 s each on 8 vCPUs (AMD EPYC).", "RPBE relaxation of whole layers from a shifted start, with no symmetry, in the DFT code, 4 runs (9 to 11 atoms): 79 to 312 s each on 8 vCPUs (AMD EPYC).", "r²SCAN+rVV10 single point of a clean slab, with the search for lower states, in the DFT code (8 atoms): 135 s on 16 vCPUs (AMD EPYC).", "r²SCAN+rVV10 states of a free atom in the DFT code (1 atoms): 323 s on 8 vCPUs (AMD EPYC).", "PBEsol single point of a clean slab, with the search for lower states, in the DFT code (8 atoms): 73 s on 16 vCPUs (AMD EPYC).", "PBEsol states of a free atom in the DFT code (1 atoms): 16 s on 8 vCPUs (AMD EPYC).", "rev-vdW-DF2 single point of a clean slab, with the search for lower states, in the DFT code (8 atoms): 48 s on 16 vCPUs (AMD EPYC).", "rev-vdW-DF2 states of a free atom in the DFT code (1 atoms): 41 s on 8 vCPUs (AMD EPYC).", "RPBE single point of a clean slab, with the search for lower states, in the DFT code (8 atoms): 84 s on 16 vCPUs (AMD EPYC).", "RPBE states of a free atom in the DFT code (1 atoms): 24 s on 8 vCPUs (AMD EPYC)."]}